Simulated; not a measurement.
{"formula": "GeB3", "space_group": "Imma", "property": "surface energy and band edges", "of": {"face": "(0 1 0)", "terminations": ["2 Ge, with Ge at 1.25 Å beneath it as cut", "Ge, with 2 B at 0.54 Å beneath it as cut"]}, "method": {"name": "r²SCAN on a slab", "program": "dft"}, "notes": ["The cut breaks 11.3 Ge–Ge (2.51 to 2.67 Å) and 7.5 Ge–B (2.08 Å) bonds per nm², for the two new faces together.", "The slab's two sides differ, so its energy and stress are their means, and any pair of numbers is in the order of the terminations.", "The slab is bare and stoichiometric. A learned potential (PET-OMat) chose its cut.", "The remaining notes are on the crystal's structure and ground state.", "The gap in r²SCAN is typically 20 to 30% too narrow, by our tests."], "caution": "Some of these results are doubtful; see the notes after them.", "values": {"mean_surface_energy_J_per_m2": null, "ionisation_energy_eV": null, "electron_affinity_eV": null}, "structure": {"cell": {"a": 8.471, "b": 12.801, "c": 6.273}, "sites": [["Ge", "8h", 0, 0.1521, 0.0037], ["Ge", "8i", 0.2262, 0.25, 0.5595], ["B", "8h", 0, 0.0673, 0.7254], ["B", "8h", 0, 0.072, 0.2803], ["B", "16j", 0.1086, 0.1099, 0.5031], ["B", "16j", 0.1749, 0.0015, 0.3449]], "relaxed_in": "r²SCAN", "starting_structure": "a guess, made by putting other elements into another crystal's structure, and relaxing or resizing it with learned potentials", "slab": {"atoms": 96, "thickness_A": 19.2, "surface_cell": {"a": 6.27, "b": 8.47, "gamma": 90.0}}}, "ground_state": {"method": "r²SCAN", "program": "dft", "energy_above_hull_meV_per_atom": 0, "magnetic_order": "none"}, "notes_on_the_results": {"notes": ["As cut, the slab has an electric field inside, from a polar cut or from charge that passes between its sides, and it wasn't relaxed. Another termination of this face needn't have one. Such a field tilts a slab's levels, and makes its energy depend on its thickness. So its figures are unreliable, and none is given as a value."], "on_the_method": {"known_error": "None applies, since it gives no value."}}, "run_times": {"this_property": ["The learned potential PET-OMat, first guess at the structure, which DFT may not use (32 atoms): 9 s on 4 vCPUs (AMD EPYC).", "The learned potential PET-OMat, screening and relaxations of candidate slabs, 4 runs: from 2.5 min (at most 128 atoms, 1 face) to 12 min (at most 128 atoms, 13 faces) on 16 vCPUs, summing to 26 min.", "r²SCAN single point, 12 runs: from 12 s (64 atoms, 12 k-points, cell with vacuum) to 80 s (96 atoms, 63 k-points, cell with vacuum) on 16 vCPUs (AMD EPYC), summing to 8.2 min.", "r²SCAN single point, 3 runs: from 18 s (32 atoms, 48 k-points) to 21 s (32 atoms, 4×4×4 k-mesh) on 4 vCPUs (AMD EPYC), summing to 59 s.", "r²SCAN relaxation in a fixed cell, 8 runs (cell with vacuum): from 17 s (64 atoms, 4 k-points, 8 steps) to 62 s (96 atoms, 25 k-points, 7 steps) on 16 vCPUs (AMD EPYC), summing to 4.5 min.", "r²SCAN single point with band energies, 2 runs (96 atoms, cell with vacuum): 54 s (16 k-points, bands at 13 k-points) and 83 s (63 k-points, bands at 16 k-points) on 16 vCPUs (AMD EPYC).", "r²SCAN single point with band energies, 2 runs (32 atoms, bands at 1 k-point): 14 s (32 k-points) and 15 s (36 k-points) on 4 vCPUs (AMD EPYC).", "HSE06 single point with band energies (32 atoms, 36 k-points, bands at 5 k-points): 34 s on 16 vCPUs (AMD EPYC).", "HSE06 single point, 3 runs (64 atoms, cell with vacuum): from 37 s (4 k-points) to 2.1 min (12 k-points) on 16 vCPUs (AMD EPYC), summing to 4.7 min.", "Together these used 12 vCPU-hours.", "These runs were for 4 cuts of its faces together."]}}